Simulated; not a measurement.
{"formula": "Y3Mg4Cu4", "space_group": "Immm", "property": "orbital make-up of the electronic states", "method": {"name": "r²SCAN, with Löwdin's projections of the states", "program": "our DFT code", "known_error": "In our tests on 61 crystals, our DFT code and VASP agreed within 0.05 eV on a centre and 1 point on a share nine times in ten, but another choice of orbitals often changes a share by 10 to 60% of itself, and typically moves a centre by 0.1 eV, or by 0.3 for an early metal's d and 0.7 for a metal's p."}, "notes": ["Our DFT code projects the states on free atoms' orbitals, made orthogonal by Löwdin's method, and our own script averages over energy, so counts and shares are approximate.", "A shell's centre is the mean energy of the middle 80% of its filled states, over all its element's atoms, and its marks are the means around their 10% and 90% points. Its count includes its share of the bonds, so a formally empty shell has one too.", "Energies are from the Fermi level, and states are counted down to −12 eV, or −17 for Y 4d. A shell may have gaps between its marks, so its centre is a mean and needn't be a level. Weight in a distant band can pull a mark far out, and the centre too.", "Densities of states are of both spins, and are converged to about 5%, except beside narrow peaks and in dips. Those at the Fermi level are averaged over about 0.1 eV, so beside a steep edge they take in its tail.", "The d shell of Y is wide enough to take in part of the neighbours' states, so its weight in the filled states and at the Fermi level can be too high."], "caution": "Some of these results are doubtful; see the notes after them.", "values": {"filled_shells": {"Y 4d": {"electrons_per_atom": 2.4, "centre_eV": -1.76, "lower_mark_eV": -4.0, "upper_mark_eV": -0.2}, "Cu 3d": {"electrons_per_atom": 9.8, "centre_eV": -3.21, "lower_mark_eV": -3.6, "upper_mark_eV": -2.9}}, "states_at_the_fermi_level_per_eV_per_atom": 0.72, "mean_states_per_eV_per_atom_in_ranges_from_the_fermi_level": {"−1.5 to 0 eV": 0.5, "−0.3 to 0 eV": 0.71, "0 to 0.3 eV": 0.7, "0 to 1.5 eV": 0.57}, "shares_at_the_fermi_level_percent": {"Y 4d": 51, "Cu 3d": 4, "the rest": 44}, "states_at_the_fermi_level_per_eV_per_atom_of_its_element": {"Y 4d": 1.35, "Cu 3d": 0.082}}, "structure": {"cell": {"a": 3.771, "b": 8.02, "c": 15.034}, "sites": [["Y", "2a", 0, 0, 0], ["Y", "4j", 0.5, 0, 0.3889], ["Mg", "8l", 0, 0.3125, 0.3276], ["Cu", "4h", 0, 0.1944, 0.5], ["Cu", "4i", 0, 0, 0.2428]], "relaxed_in": "r²SCAN", "starting_structure": "a guess, made by putting other elements into a known structure and scaling its cell"}, "ground_state": {"method": "r²SCAN", "program": "our DFT code", "energy_above_hull_meV_per_atom": 57, "magnetic_order": "none"}, "notes_on_the_results": {"notes": ["Within 1.5 eV of the Fermi level the density of states, per eV and atom and averaged over about 0.1 eV, is highest (0.74) at +0.25 eV. Within 1.5 eV of the Fermi level it is lowest (0.35) at the lower end of that range.", "The rest of the states lies in shells that aren't named, such as most elements' outer s, or in no orbital, as between the atoms. At the Fermi level it is so large that the named shells are a poor description. Most metals' empty p shells aren't projected on, so their neighbours' counts and shares take in part of that weight."]}, "run_times": {"this_property": ["Our DFT code, r²SCAN single point with density of states (11 atoms, 10×10×10 k-mesh, 18×18×18 k-mesh for the density of states): 63 s on 16 vCPUs (AMD EPYC)."]}}